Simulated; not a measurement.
{"formula": "V15Mn", "space_group": "Cmmm", "property": "Bader charges", "method": {"name": "r²SCAN, with Bader's analysis of the density", "program": "our DFT code", "known_error": "In our tests on over 100 crystals, our DFT code's and VASP's mean charges of an element differed by 0.01 e in the median, and by about 0.3 e at most, in perchlorates, where our DFT code's match a calculation with all the electrons."}, "notes": ["Sites are numbered by element in the order of the structure's list, and are given only where an element's atoms differ by 0.05 e or more.", "A Bader charge is not an oxidation state: in a salt it's usually smaller, and in an alloy it also counts how the atoms share the space.", "Our own script averages the atoms' charges, and gives any maximum of the density on a bond between two like atoms of a non-metal or metalloid to those atoms.", "Electrons between the atoms, as in an electride, count as an atom's unless the density has a maximum there.", "The remaining notes are on the crystal's structure and ground state.", "r²SCAN can give a metal moments that are too large, or that the real one lacks, and can choose the wrong order."], "caution": "The crystal's structure or ground state is in some doubt; see the notes after the results.", "structure": {"cell": {"a": 5.958, "b": 8.426, "c": 8.391}, "sites": [["V", "2a", 0, 0, 0], ["V", "2b", 0.5, 0, 0], ["V", "2c", 0.5, 0, 0.5], ["V", "4e", 0.25, 0.25, 0], ["V", "4f", 0.25, 0.25, 0.5], ["V", "8n", 0, 0.2516, 0.249], ["V", "8o", 0.2478, 0, 0.2531], ["Mn", "2d", 0, 0, 0.5]], "relaxed_in": "r²SCAN", "starting_structure": "a guess, made by putting other elements into another crystal's structure, and relaxing or resizing it with learned potentials"}, "values": {"mean_charges_e": {"V": 0.07, "Mn": -1.01}, "charges_of_unlike_sites_e": {"V1": 0.01, "V2": 0.02, "V3": 0.07, "V4": 0.0, "V5": 0.19, "V6": 0.03, "V7": 0.1}, "mean_basin_volumes_Å3": {"V": 13.0, "Mn": 15.8}}, "ground_state": {"method": "r²SCAN", "program": "our DFT code", "energy_above_hull_meV_per_atom": 9, "magnetic_order": "ferrimagnetic", "kind_of_order_is_decided_in_this_method": false}, "notes_on_the_results": {"notes": ["The remaining notes are on the crystal's structure and ground state.", "The magnetic order is undecided, since the lowest states are too close to rank with confidence."]}, "run_times": {"this_property": ["Our DFT code, r²SCAN single point with Bader charges (16 atoms, 968 k-points, spin-polarised): 2.8 min on 16 vCPUs (AMD EPYC)."]}}